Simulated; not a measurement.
{"material": "Pm-3m Cu₃Au(110) on Pbcm CaNb₂O₄(010)", "family": "metals on semiconductors and insulators", "design": {"substrate": "CaNb2O4", "film": "Cu3Au", "fit": 1}, "method": "One abrupt interface between two stoichiometric slabs in vacuum, at 0 K, with the film strained to the substrate. Indices are on the axes of each space group's standard setting. Each crystal was relaxed beforehand in r²SCAN+rVV10 in VASP. The learned potential PET-MAD ranked its faces and endings, and with D3 chose the arrangement, and but for magnetic metals and some other magnets set the film's thinning and inner displacements and each slab's far face, which DFT holds as they are. r²SCAN+rVV10 in our DFT code (PAW, 480 eV, dipole correction) relaxed up to 6 Å on each side of the interface, and the same atoms of each slab alone, for up to three pairs of endings. The values are those of the pair with the highest work of separation less the cost of its two cuts, which is the potential's less what the bare slabs gain in DFT. Band edges are those of the unstrained bulk crystals in HSE06, plus any spin–orbit shift from r²SCAN in VASP, lined up by the atoms' potentials in each slab's middle, and followed to the interface along any field there.", "check_against_measurements": {"summary": "The barriers were compared with published measurements on 249 pairs, whatever face was measured and with a pair's two barriers related by its measured gap, and were 0.45 eV off for electrons and 0.53 for holes (root mean square), with the largest misses on wide gaps. Their differences between two substrates under one metal beat predicting none, though for electrons only narrowly without the gaps of over 5 eV, but those between two metals on one substrate didn't: they were 0.44 eV off against 0.38, though 70% of those measured at 0.2 eV or more had the right sign. The works were compared with those of 62 pairs, mostly from liquid drops on ceramics or glass and then raised by 28% (the median by which the solid metals' calculated surface energies exceed their liquids' measured surface tensions), and were 0.76 J/m² too high on average, most of all on nitrides, SiC and diamond, and their differences were worse than predicting none (1.04 against 0.54 J/m²). The dipole is unchecked. Where two metals' barriers were calculated to differ by 0.65 eV or more, the measured difference was typically a third of that, so a ranking of metals is the calculation's, and may not hold in real contacts. The 25 electron barriers that were calculated at 0.6 eV or less, with 1.5 eV or more for holes, were 0.5 eV too low on average. About a fifth of the library was added after this comparison: most of its magnets, ordered alloys and semimetals, every crystal of over 24 atoms, and those with Pr, Nd or a noble gas. Eleven electron barriers with those metals, seven of them Cr's, were then 0.77 eV off, or 0.43 without Cr on BN, which was 2.2 eV too low. Three more were stopped unfinished.", "properties": {"electron barrier": {"bar": "missed, with an error in a change of substrate of 0.63 eV, against a bar of 0.40 and 1.31 for predicting no change", "least_change_taken_as_resolved": "0.65 eV"}, "hole barrier": {"bar": "missed, with an error in a change of substrate of 0.80 eV, against a bar of 0.40 and 1.71 for predicting no change", "least_change_taken_as_resolved": "0.8 eV"}}, "failed": {"a barrier's change between two metals on one substrate": "an error of 0.44 eV, against a bar of 0.40 and 0.38 for predicting no change", "work of separation": "an error in a change of 1.04 J/m², against a bar of 0.45 and 0.54 for predicting no change"}}, "known_limit": "Against measurements of liquid metals on crystals with a gap, this method's works of separation did worse than predicting no change. They are those of ideal, clean faces, and can be many times the measured ones, above all on diamond, SiC and nitrides.", "warnings": ["Only those faces of CaNb₂O₄ that have small cells were tried, so it may have one of lower energy.", "Nothing tests how far the two crystals would react in time, or whether this interface could be grown. Other faces, endings or oxygen contents can give very different values."], "caution": "Some of these results are doubtful; see the notes after them.", "substrate": {"formula": "CaNb2O4", "space_group": "Pbcm", "lattice_lengths_A": [5.048, 11.88, 5.831], "face": "(010)", "cells_in_the_ending": 1, "outer_planes_before_relaxing": "Ca, O₄ at 1.7 Å, Nb₄ at 3.0 Å (the cut goes through a plane of Ca₂, and leaves it partly filled, with Ca)", "on_the_relaxed_bare_face": "each element's outermost atom lies at a depth of 0.0 Å for Ca, 1.5 Å for O and 2.7 Å for Nb", "hse06_gap_eV": 2.09, "r2scan_rvv10_gap_without_spin_orbit_coupling_eV": 1.5, "spin_orbit_coupling_included": true, "bare_ionisation_energy_eV": 2.64, "bare_electron_affinity_eV": 0.55}, "film": {"formula": "Cu3Au", "space_group": "Pm-3m", "lattice_lengths_A": [3.726, 3.726, 3.726], "face": "(110)", "cells_in_the_ending": 1, "outer_planes_before_relaxing": "CuAu, Cu₂ at 1.3 Å, CuAu at 2.6 Å", "on_the_relaxed_bare_face": "each element's outermost atom lies at a depth of 0.0 Å for Au and 0.0 Å for Cu", "note": "The lattice lengths are the unstrained crystal's, and the bare levels the strained film's.", "bare_work_function_eV": 4.86}, "fit": "3 cells of Cu₃Au(110) on 2 of CaNb₂O₄(010), with [1-10] along [100], in 58.9 Å² and 172 atoms; the film is strained by +4.3% and −4.2% in the plane and −0.6% along its normal", "values": {"electron_barrier_eV": 2.06, "hole_barrier_eV": 0.03, "work_of_separation_J_per_m2": 1.33, "shortest_distance_across_A": 2.87, "interface_dipole_eV": 2.24}, "standard_errors": {"work_of_separation_J_per_m2": 0.08, "electron_barrier_eV": 0.2, "hole_barrier_eV": 0.2, "interface_dipole_eV": 0.25, "shortest_distance_across_A": 0.08}, "definitions": {"electron_barrier_eV": "The substrate's conduction edge less the Fermi level.", "hole_barrier_eV": "The Fermi level less the substrate's valence edge.", "work_of_separation_J_per_m2": "The energy to part the interface into two relaxed slabs, with the film still strained.", "shortest_distance_across_A": "The shortest distance between an atom of the substrate and one of the film.", "interface_dipole_eV": "How far joining raises the film's levels against the substrate's, from where a common vacuum level puts them.", "standard_errors": "Rough allowances for tied endings, a field in a slab, charge in r²SCAN's bands or a semimetal's gap on the k-mesh. They aren't statistical, and leave out the method's own error."}, "search": ["the learned potential PET-MAD, with D3's dispersion, relaxed 32 placings of 4 pairs of endings, and has a work of separation of 1.65 J/m² for this one", "CaNb₂O₄ ends, before relaxing and in one cell of its face, in Ca, O₄ at 1.7 Å, Nb₄ at 3.0 Å (the cut goes through a plane of Ca₂, and leaves it partly filled, with Ca)", "Cu₃Au ends, before relaxing and in one cell of its face, in CuAu, Cu₂ at 1.3 Å, CuAu at 2.6 Å"], "other_endings": ["in the same DFT with CaNb₂O₄ ending in Ca, O₄ at 1.6 Å, Nb₄ at 2.9 Å (the cut goes through a plane of Ca₂, and leaves it partly filled, with Ca), which ranks 0.03 J/m² behind: electron barrier 2.06 eV, hole barrier 0.04 eV, dipole +2.54 eV and work of separation 1.17 J/m², with a bare ionisation energy of 2.35 eV for CaNb₂O₄ and Cu–Ca nearest across (its joined cell's furthest atom, of Cu, moved 0.38 Å; less sure, for charge in r²SCAN's own bands and states deep in a bare slab's gap)", "in the same DFT with Cu₃Au ending in Cu₂, CuAu at 1.3 Å, Cu₂ at 2.6 Å, which ranks 0.08 J/m² behind: electron barrier 2.06 eV, hole barrier 0.04 eV, dipole +1.95 eV and work of separation 1.24 J/m², with a bare work function of 4.56 eV for Cu₃Au and Cu–Ca nearest across (its joined cell's furthest atom, of Ca, moved 1.63 Å; less sure, for charge in r²SCAN's own bands, states deep in a bare slab's gap, a rearranged joined cell and a rearranged bare slab)", "another pair of endings ties with the first, in this ranking or in the potential's alone, so its values could have come first"], "bonding": "shortest distance across 2.87 Å (Cu–Ca, the film's atom first); contacts within 1.17 times their covalent radii and 0.7 Å of both atoms' shortest: Cu–Ca 13.6 per nm² at 2.87–3.57 Å, Au–Ca 6.8 per nm² at 3.31–3.57 Å", "structure": {"cell_A": [[5.048, 0.0, 0.0], [0.0, 11.662, 0.0], [0.0, 0.0, 50.4]], "symbols": "Ca O O O O Nb Nb Nb Nb O O O O Ca Ca O O O O Nb Nb Nb Nb O O O O Ca Ca O O O O Nb Nb Nb Nb O O O O Ca Ca O O O O Nb Nb Nb Nb O O O O Ca Ca O O O O Nb Nb Nb Nb O O O O Ca Ca O O O O Nb Nb Nb Nb O O O O Ca Ca O O O O Nb Nb Nb Nb O O O O Ca Ca O O O O Nb Nb Nb Nb O O O O Ca Cu Cu Cu Au Cu Cu Cu Au Cu Cu Cu Au Cu Cu Cu Au Cu Cu Cu Au Cu Cu Cu Au Cu Cu Cu Au Cu Cu Cu Au Cu Cu Cu Au Cu Cu Cu Au Cu Cu Cu Au Cu Cu Cu Au Cu Cu Cu Au Cu Cu Cu Au Cu Cu Cu Au", "substrate_atoms": 112, "positions_from_the_learned_potential_A": [[4.24, 1.46, 6.77], [0.02, 2.86, 8.29], [0.02, 0.05, 8.29], [2.58, 4.37, 8.28], [2.6, 1.46, 8.28], [4.24, 4.37, 9.5], [1.73, 11.65, 9.54], [1.73, 2.93, 9.54], [4.23, 1.46, 9.66], [2.58, 4.37, 10.81], [2.53, 1.46, 10.86], [0.04, 2.96, 10.9], [0.04, 5.79, 10.9], [0.97, 1.46, 12.48], [4.08, 4.37, 12.57], [5.01, 2.89, 14.16], [5.01, 0.03, 14.16], [2.49, 4.37, 14.18], [2.46, 1.46, 14.23], [0.8, 4.37, 15.45], [3.31, 0.0, 15.49], [3.31, 2.92, 15.49], [0.8, 1.46, 15.54], [2.46, 4.37, 16.76], [2.49, 1.46, 16.8], [5.01, 2.94, 16.83], [5.01, 5.8, 16.83], [4.08, 1.46, 18.42], [0.97, 4.37, 18.51], [0.04, 2.89, 20.1], [0.04, 0.03, 20.1], [2.56, 4.37, 20.12], [2.59, 1.46, 20.17], [4.24, 4.37, 21.39], [1.74, 0.0, 21.43], [1.74, 2.92, 21.43], [4.24, 1.46, 21.48], [2.59, 4.37, 22.7], [2.56, 1.46, 22.74], [0.04, 2.94, 22.77], [0.04, 5.8, 22.77], [0.97, 1.46, 24.36], [4.08, 4.37, 24.45], [5.01, 2.89, 26.04], [5.01, 0.04, 26.01], [2.5, 4.36, 26.07], [2.47, 1.47, 26.11], [0.81, 4.37, 27.33], [3.32, 0.02, 27.38], [3.32, 2.91, 27.41], [0.81, 1.47, 27.43], [2.47, 4.42, 28.62], [2.49, 1.44, 28.62], [5.02, 2.95, 28.59], [5.02, 5.84, 28.61], [1.62, 5.86, 30.24], [4.24, 7.3, 6.77], [0.02, 8.69, 8.29], [0.02, 5.89, 8.29], [2.58, 10.2, 8.28], [2.6, 7.29, 8.28], [4.24, 10.2, 9.5], [1.73, 5.82, 9.54], [1.73, 8.76, 9.54], [4.23, 7.29, 9.66], [2.58, 10.2, 10.81], [2.53, 7.29, 10.86], [0.04, 8.79, 10.9], [0.04, 11.62, 10.9], [0.97, 7.29, 12.48], [4.08, 10.2, 12.57], [5.01, 8.72, 14.16], [5.01, 5.86, 14.16], [2.49, 10.2, 14.18], [2.46, 7.29, 14.23], [0.8, 10.2, 15.45], [3.31, 5.83, 15.49], [3.31, 8.75, 15.49], [0.8, 7.29, 15.54], [2.46, 10.2, 16.76], [2.49, 7.29, 16.8], [5.01, 8.77, 16.83], [5.01, 11.63, 16.83], [4.08, 7.29, 18.42], [0.97, 10.2, 18.51], [0.04, 8.72, 20.1], [0.04, 5.86, 20.1], [2.56, 10.2, 20.12], [2.59, 7.29, 20.17], [4.24, 10.2, 21.39], [1.74, 5.83, 21.43], [1.74, 8.75, 21.43], [4.24, 7.29, 21.48], [2.59, 10.2, 22.7], [2.56, 7.29, 22.74], [0.04, 8.77, 22.77], [0.04, 11.63, 22.77], [0.97, 7.29, 24.36], [4.08, 10.2, 24.45], [5.0, 8.72, 25.99], [5.02, 5.85, 26.01], [2.5, 10.21, 26.05], [2.48, 7.3, 26.08], [0.81, 10.21, 27.26], [3.33, 5.85, 27.35], [3.31, 8.75, 27.36], [0.8, 7.3, 27.37], [2.44, 10.2, 28.59], [2.47, 7.29, 28.63], [5.03, 8.79, 28.58], [5.03, 11.59, 28.6], [0.81, 10.14, 30.28], [2.34, 2.18, 43.63], [4.99, 2.18, 43.62], [1.14, 0.24, 42.6], [3.67, 0.24, 42.61], [4.91, 2.18, 41.18], [2.41, 2.18, 41.18], [3.66, 0.24, 39.95], [1.14, 0.24, 39.93], [2.4, 2.18, 38.64], [4.92, 2.18, 38.64], [1.13, 0.24, 37.33], [3.66, 0.24, 37.33], [4.92, 2.18, 36.04], [2.4, 2.18, 36.04], [3.66, 0.21, 34.72], [1.14, 0.21, 34.78], [2.45, 2.19, 33.49], [4.87, 2.18, 33.5], [1.13, 0.53, 32.25], [3.65, 0.25, 32.07], [2.34, 6.07, 43.63], [4.99, 6.07, 43.62], [1.14, 4.12, 42.6], [3.67, 4.12, 42.61], [4.91, 6.07, 41.18], [2.41, 6.07, 41.18], [3.66, 4.12, 39.95], [1.14, 4.12, 39.93], [2.4, 6.07, 38.64], [4.92, 6.07, 38.64], [1.13, 4.12, 37.33], [3.66, 4.12, 37.33], [4.91, 6.08, 36.01], [2.4, 6.08, 36.03], [3.66, 4.16, 34.72], [1.14, 4.16, 34.77], [2.42, 6.04, 33.33], [4.96, 6.03, 33.26], [1.13, 3.84, 32.25], [3.66, 4.09, 32.07], [2.34, 9.96, 43.63], [4.99, 9.95, 43.62], [1.14, 8.01, 42.6], [3.67, 8.01, 42.61], [4.91, 9.95, 41.18], [2.41, 9.95, 41.18], [3.66, 8.01, 39.95], [1.14, 8.01, 39.93], [2.4, 9.95, 38.64], [4.92, 9.95, 38.64], [1.13, 8.01, 37.33], [3.66, 8.01, 37.33], [4.91, 9.94, 36.02], [2.41, 9.94, 36.02], [3.66, 8.01, 34.67], [1.14, 8.01, 34.77], [2.37, 9.98, 33.29], [4.91, 9.98, 33.33], [1.13, 8.0, 32.27], [3.66, 8.02, 32.01]], "relaxed_positions_A": [[4.24, 1.46, 6.77], [0.02, 2.86, 8.29], [0.02, 0.05, 8.29], [2.58, 4.37, 8.28], [2.6, 1.46, 8.28], [4.24, 4.37, 9.5], [1.73, 11.65, 9.54], [1.73, 2.93, 9.54], [4.23, 1.46, 9.66], [2.58, 4.37, 10.81], [2.53, 1.46, 10.86], [0.04, 2.96, 10.9], [0.04, 5.79, 10.9], [0.97, 1.46, 12.48], [4.08, 4.37, 12.57], [5.01, 2.89, 14.16], [5.01, 0.03, 14.16], [2.49, 4.37, 14.18], [2.46, 1.46, 14.23], [0.8, 4.37, 15.45], [3.31, 0.0, 15.49], [3.31, 2.92, 15.49], [0.8, 1.46, 15.54], [2.46, 4.37, 16.76], [2.49, 1.46, 16.8], [5.01, 2.94, 16.83], [5.01, 5.8, 16.83], [4.08, 1.46, 18.42], [0.97, 4.37, 18.51], [0.04, 2.89, 20.1], [0.04, 0.03, 20.1], [2.56, 4.37, 20.12], [2.59, 1.46, 20.17], [4.24, 4.37, 21.39], [1.74, 0.0, 21.43], [1.74, 2.92, 21.43], [4.24, 1.46, 21.48], [2.59, 4.37, 22.7], [2.56, 1.46, 22.74], [0.04, 2.94, 22.77], [0.04, 5.8, 22.77], [0.97, 1.46, 24.36], [4.08, 4.37, 24.45], [5.01, 2.89, 26.04], [5.0, 0.05, 26.02], [2.51, 4.37, 26.08], [2.45, 1.47, 26.12], [0.82, 4.37, 27.33], [3.32, 0.02, 27.38], [3.32, 2.91, 27.41], [0.8, 1.46, 27.43], [2.47, 4.42, 28.62], [2.49, 1.44, 28.61], [5.01, 2.95, 28.57], [5.03, 5.83, 28.61], [1.63, 5.85, 30.19], [4.24, 7.3, 6.77], [0.02, 8.69, 8.29], [0.02, 5.89, 8.29], [2.58, 10.2, 8.28], [2.6, 7.29, 8.28], [4.24, 10.2, 9.5], [1.73, 5.82, 9.54], [1.73, 8.76, 9.54], [4.23, 7.29, 9.66], [2.58, 10.2, 10.81], [2.53, 7.29, 10.86], [0.04, 8.79, 10.9], [0.04, 11.62, 10.9], [0.97, 7.29, 12.48], [4.08, 10.2, 12.57], [5.01, 8.72, 14.16], [5.01, 5.86, 14.16], [2.49, 10.2, 14.18], [2.46, 7.29, 14.23], [0.8, 10.2, 15.45], [3.31, 5.83, 15.49], [3.31, 8.75, 15.49], [0.8, 7.29, 15.54], [2.46, 10.2, 16.76], [2.49, 7.29, 16.8], [5.01, 8.77, 16.83], [5.01, 11.63, 16.83], [4.08, 7.29, 18.42], [0.97, 10.2, 18.51], [0.04, 8.72, 20.1], [0.04, 5.86, 20.1], [2.56, 10.2, 20.12], [2.59, 7.29, 20.17], [4.24, 10.2, 21.39], [1.74, 5.83, 21.43], [1.74, 8.75, 21.43], [4.24, 7.29, 21.48], [2.59, 10.2, 22.7], [2.56, 7.29, 22.74], [0.04, 8.77, 22.77], [0.04, 11.63, 22.77], [0.97, 7.29, 24.36], [4.08, 10.2, 24.45], [4.99, 8.72, 25.99], [5.02, 5.85, 26.02], [2.51, 10.21, 26.05], [2.46, 7.29, 26.09], [0.82, 10.2, 27.25], [3.33, 5.85, 27.35], [3.3, 8.74, 27.36], [0.79, 7.31, 27.37], [2.43, 10.19, 28.59], [2.47, 7.28, 28.63], [5.02, 8.8, 28.58], [5.03, 11.58, 28.6], [0.78, 10.16, 30.23], [2.35, 2.18, 43.67], [4.99, 2.18, 43.67], [1.14, 0.24, 42.64], [3.67, 0.24, 42.66], [4.91, 2.18, 41.22], [2.41, 2.18, 41.23], [3.66, 0.24, 39.99], [1.14, 0.24, 39.97], [2.4, 2.18, 38.68], [4.92, 2.18, 38.68], [1.14, 0.24, 37.37], [3.66, 0.24, 37.37], [4.92, 2.18, 36.06], [2.41, 2.18, 36.06], [3.66, 0.21, 34.75], [1.14, 0.21, 34.81], [2.44, 2.19, 33.5], [4.89, 2.18, 33.5], [1.15, 0.47, 32.29], [3.67, 0.27, 32.11], [2.35, 6.07, 43.67], [4.99, 6.07, 43.67], [1.14, 4.12, 42.64], [3.67, 4.12, 42.66], [4.91, 6.07, 41.22], [2.41, 6.07, 41.23], [3.66, 4.12, 39.99], [1.14, 4.12, 39.97], [2.4, 6.07, 38.68], [4.92, 6.07, 38.68], [1.14, 4.12, 37.37], [3.66, 4.12, 37.37], [4.91, 6.08, 36.03], [2.41, 6.08, 36.04], [3.66, 4.15, 34.75], [1.13, 4.15, 34.81], [2.4, 6.04, 33.35], [4.95, 6.03, 33.31], [1.13, 3.9, 32.29], [3.66, 4.08, 32.11], [2.35, 9.95, 43.67], [4.99, 9.95, 43.67], [1.14, 8.01, 42.64], [3.67, 8.01, 42.66], [4.91, 9.95, 41.22], [2.41, 9.95, 41.23], [3.66, 8.01, 39.99], [1.14, 8.01, 39.97], [2.4, 9.95, 38.68], [4.92, 9.95, 38.68], [1.14, 8.01, 37.37], [3.66, 8.01, 37.37], [4.91, 9.94, 36.03], [2.42, 9.94, 36.03], [3.66, 8.01, 34.71], [1.14, 8.01, 34.79], [2.38, 9.98, 33.31], [4.93, 9.98, 33.35], [1.14, 8.0, 32.29], [3.66, 8.01, 32.08]], "largest_force_eV_per_A": 0.017}, "notes_on_the_results": {"warnings": ["Alone, the slab of CaNb₂O₄ has states deep in its gap, as a face that isn't fully reconstructed does. Its bare levels, the dipole and the work may therefore be far from a real surface's, and so may the line-up where the crystals hardly bond.", "The Fermi level has reached r²SCAN's own valence band, whose carriers hold it back, so the barriers are less sure. The edges are read just behind the relaxed atoms.", "The joined cell has rearranged, moving an atom of Ca in CaNb₂O₄ by 1.6 Å, and another search could end elsewhere.", "Alone, the slab of CaNb₂O₄ has rearranged, moving an atom of Ca by 1.6 Å, much as in the joined cell. Its bare levels are that slab's, and the work is measured against it."]}, "run_times": ["structure search with the learned potential PET-MAD and D3 (172 atoms): 412 s on 16 vCPUs (AMD EPYC).", "r²SCAN+rVV10 potentials and edges of a bulk crystal in our DFT code (28 atoms): 12 s on 16 vCPUs (Intel Xeon).", "HSE06 band edges of a bulk crystal in our DFT code (28 atoms): 9 s on 60 vCPUs (AMD EPYC).", "r²SCAN+rVV10 relaxation of a slab in our DFT code, 5 runs (112 to 172 atoms): 825 to 6,927 s each on 16 vCPUs (AMD EPYC).", "r²SCAN+rVV10 single point of a slab in our DFT code, 3 runs (172 atoms): 1,642 to 2,818 s each on 60 vCPUs (AMD EPYC, Intel Xeon).", "r²SCAN+rVV10 single point of a slab in our DFT code, 2 runs (112 atoms): 546 to 925 s each on 16 vCPUs (AMD EPYC, Intel Xeon).", "r²SCAN+rVV10 relaxation of a slab in our DFT code, 2 runs (60 atoms): 45 to 62 s each on 16 vCPUs (AMD EPYC).", "r²SCAN+rVV10 single point of a slab in our DFT code, 2 runs (60 atoms): 87 to 132 s each on 16 vCPUs (Intel Xeon)."]}